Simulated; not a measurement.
{"series": "Slip in hcp Sc", "what_changes": "the fault or slip", "about": "These values are gathered from the members' own records, and the series may have further members that aren't given here. A pair of members is compared in the methods that have both. The methods disagree on it if two put it in opposite orders, each by more than any stated margin, and it's otherwise too close to tell if one is within that margin. Signs are counted likewise. A percentage is null where the mean size is within the margin. Agreement between methods doesn't show that they're right.", "quantities": [{"quantity": "the highest energy on the straight path, in mJ/m²", "methods_and_checks": ["r²SCAN relaxed a member in the DFT code, with plane waves and PAW, and any other functional is a single point on that structure, scaled to its own volume but for HSE06 and TASK. The energy of slip hasn't been checked against measurements."], "members": [{"member": "slip by 1/3[-1 -1 2 3] on (1 1 -2 2)", "r2SCAN": 856.0, "PBEsol": 867.0, "RPBE": 811.0, "LDA": 862.0}, {"member": "slip by 1/3[-1 2 -1 0] on (1 0 -1 0)", "r2SCAN": 210.0, "PBEsol": 232.0, "RPBE": 224.0, "LDA": 226.0}, {"member": "slip by 1/3[-1 2 -1 0] on (1 0 -1 1)", "r2SCAN": 544.0, "PBEsol": 540.0, "RPBE": 506.0, "LDA": 537.0}, {"member": "slip by 1/3[1 -1 0 0] on (0 0 0 1)", "r2SCAN": 250.0, "PBEsol": 238.0, "RPBE": 228.0, "LDA": 229.0}, {"member": "slip by 1/3[2 -1 -1 0] on (0 0 0 1)", "r2SCAN": 410.0, "PBEsol": 437.0, "RPBE": 404.0, "LDA": 438.0}], "agreement": {"margin": 5.0, "all methods": {"on_each_member's_sign": {"agree": 5, "disagree": 0}, "on_each_pair's_order": {"agree": 9, "disagree": 0, "too_close_to_tell": 1}}, "PBEsol against r2SCAN": {"on_each_member's_sign": {"agree": 5, "disagree": 0}, "on_each_pair's_order": {"agree": 10, "disagree": 0}, "mean_difference": 8.8, "mean_absolute_difference_as_percent_of_the_mean_size": 3.3, "mean_absolute_difference_in_changes_between_members_as_percent_of_their_mean_size": 6.6}, "RPBE against r2SCAN": {"on_each_member's_sign": {"agree": 5, "disagree": 0}, "on_each_pair's_order": {"agree": 9, "disagree": 0, "too_close_to_tell": 1}, "mean_difference": -19.4, "mean_absolute_difference_as_percent_of_the_mean_size": 5.5, "mean_absolute_difference_in_changes_between_members_as_percent_of_their_mean_size": 9.5}, "LDA against r2SCAN": {"on_each_member's_sign": {"agree": 5, "disagree": 0}, "on_each_pair's_order": {"agree": 9, "disagree": 0, "too_close_to_tell": 1}, "mean_difference": 4.4, "mean_absolute_difference_as_percent_of_the_mean_size": 3.4, "mean_absolute_difference_in_changes_between_members_as_percent_of_their_mean_size": 7.6}}}, {"quantity": "the highest energy on the path that relaxes sideways, in mJ/m²", "methods_and_checks": ["r²SCAN relaxed a member in the DFT code, with plane waves and PAW, and any other functional is a single point on that structure, scaled to its own volume but for HSE06 and TASK. The energy of slip hasn't been checked against measurements."], "members": [{"member": "slip by 1/3[-1 -1 2 3] on (1 1 -2 2)", "r2SCAN": 668.0, "PBEsol": 683.0, "RPBE": 643.0, "LDA": 677.0}, {"member": "slip by 1/3[-1 2 -1 0] on (1 0 -1 1)", "r2SCAN": 529.0, "PBEsol": 530.0, "RPBE": 494.0, "LDA": 530.0}, {"member": "slip by 1/3[2 -1 -1 0] on (0 0 0 1)", "r2SCAN": 250.0, "PBEsol": 240.0, "RPBE": 229.0, "LDA": 232.0}], "agreement": {"margin": 5.0, "all methods": {"on_each_member's_sign": {"agree": 3, "disagree": 0}, "on_each_pair's_order": {"agree": 3, "disagree": 0}}, "PBEsol against r2SCAN": {"on_each_member's_sign": {"agree": 3, "disagree": 0}, "on_each_pair's_order": {"agree": 3, "disagree": 0}, "mean_difference": 2.0, "mean_absolute_difference_as_percent_of_the_mean_size": 1.8, "mean_absolute_difference_in_changes_between_members_as_percent_of_their_mean_size": 6.0}, "RPBE against r2SCAN": {"on_each_member's_sign": {"agree": 3, "disagree": 0}, "on_each_pair's_order": {"agree": 3, "disagree": 0}, "mean_difference": -27.0, "mean_absolute_difference_as_percent_of_the_mean_size": 5.6, "mean_absolute_difference_in_changes_between_members_as_percent_of_their_mean_size": 3.3}, "LDA against r2SCAN": {"on_each_member's_sign": {"agree": 3, "disagree": 0}, "on_each_pair's_order": {"agree": 3, "disagree": 0}, "mean_difference": -2.67, "mean_absolute_difference_as_percent_of_the_mean_size": 1.9, "mean_absolute_difference_in_changes_between_members_as_percent_of_their_mean_size": 6.5}}}]}